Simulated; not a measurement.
{"series": "Thermal ALD from Co(iPr-amd)2 and SiH3N(CH3)2", "what_changes": "the film or its face", "about": "These values are gathered from the members' own records, and the series may have further members that aren't given here. A pair of members is compared in the methods that have both. The methods disagree on it if two put it in opposite orders, each by more than any stated margin, and it's otherwise too close to tell if one is within that margin. Signs are counted likewise. A percentage is null where the mean size is within the margin. Agreement between methods doesn't show that they're right.", "quantities": [{"quantity": "the lowest temperature at which the precursor by itself goes on depositing its metal, or a carbide, nitride, oxide or phosphide of it, in K", "methods_and_checks": ["Our own mean-field simulations of thermal ALD on one face of the film, every 25 °C from 50 to 650 °C, with rate constants from plane-wave DFT: rev-vdW-DF2's structures and vibrations, and each functional's single points. Doses are 10 Pa of the precursor for 2 s and 100 Pa of each co-reactant for 10 s. optB88-vdW is close kin to rev-vdW-DF2, and RPBE has no dispersion, which can give a molecule a false barrier to landing. The model has only the film's own surface and buries free carbon only where a quantity says so, so it can miss the decomposition that ends a real window. It assumes that by-products never return, so that an uphill cycle can run, that a dose of Si or B limits itself, and that just one layer of a compound film can react in a cycle, and mixes freely. It also assumes that H and a co-reactant's own species don't crowd the precursor's, though in DFT's layers they do. Many windows rest on that, so a note gives rev-vdW-DF2's value with shared crowding where it differs. Each cycle has its own list of steps, whose choice can change a carbon-bearing precursor's growth hundreds of times, and decide whether there is any. A full layer can jam, since a step's products need their whole size in it, which can give a false lack of growth. Growth can be very sensitive to those sizes: making one residue 7% smaller cut one cycle's a hundredfold, and giving fragments that differ only in H their own sizes, in place of one, moved some onsets by over 200 K, in several functionals alike. Growth counts as the film's where it's near its composition, the precursor doesn't go on depositing with its residues, and no one foreign solid stays favoured, with over one atom a nm² of its foreign elements on the face, through all the doses (in unlimited growth, the precursor's) of the last cycle, or of most of the last ones where they swing. One usually is after some dose, so a real film may be impure. Growth doesn't count as self-limited where a longer dose of the precursor, or of a co-reactant with Al or Zn, was found to raise the deposit steeply, to several layers. All four functionals put every checked deposition from a halide, a carbonyl or RuO4 too far uphill, by about half of its enthalpy's mean size, so a lack of growth, or etching, may be false even where they agree. This model missed our pass mark against published processes (70% of each outcome right, and temperatures within 50 K, better than guessing their median and 75% in order). So did an earlier version, whose cases guided its changes. It ran at its own doses, on flat faces, and is fitted to no case, but wasn't built blind to any. Growth counted, self-limited or not, at any temperature that the paper tried, unless one foreign solid stayed favoured. The figures are rev-vdW-DF2's. Its new cases are too few for a pass. Of 6 processes that grew the metal, it grew it in 3, but all of those are just old cases with one more dose. In 6 that grew an oxide or a nitride, it grew no metal, but nothing else either. For 7 precursors, its temperatures of decomposition were a mean 219 K from the published ones (42% of the absolute temperature; +162 K with its sign), or 120 K (23%; +40 K) if their carbon can become graphite, against 85 K for guessing their median. Many of the published ones are only upper bounds, and one is disputed. On the old cases, which are no test of the changes, it grew the metal in 19 of the 24 that did (RPBE in 4, and rev-vdW-DF2 in 2 if every adsorbate crowds every other), and wrongly in 3 of the 11 that didn't. It was off by 78 K (16%; +58 K) in 18 lowest reported temperatures of growth, against 47 K for guessing, and by 267 K (50%; +255 K) in 8 of decomposition, or 126 K (24%; +37 K) with graphite, against 86 K. Temperatures outside 50 to 650 °C count as those ends, and without graphite 9 of the 15 precursors didn't decompose below 650 °C. Most of the processes that grew the metal burn the ligands of Ru, Rh or Ir, and none confirms the model's growth from a chloride, or of a silicide or an aluminide. The model also missed our pass mark on published processes for Co, Cu, Ni, Pt, W and four nitrides, with no silicide or aluminide among them. They were listed beforehand, but the model was then changed after runs on closely related cycles, and a few weren't calculated. In rev-vdW-DF2 it grew the metal in 13 of 15 that did (7 if every adsorbate crowds every other, and 4 in RPBE), though two of those were only a Cu precursor's own decomposition. The count stayed at 13 until more of nitrogen's steps were added, which made it 14, but that came after these results had been seen, so the gain is no test. It grew the metal in just 2 of 12 more that had been set aside as poorer tests. It grew a conducting nitride in 2 of 10 that did, and only from 450 °C. Of 28 that gave an oxide, another nitride or nothing, it wrongly grew the conductor in 11 (4 with that crowding), and nothing in 14. With O₂ or O₃ as the only co-reactant, all 12 processes of Co, Cu, Ni and W really gave oxides, but it gave the metal in 7. It was off by a mean 122 K (23% of the absolute temperature; +89 K with its sign) in 11 lowest reported temperatures of growth, most of all on the nitrides, against 79 K for guessing their median. In 11 temperatures of decomposition, many only bounds and none on Cu or Ni, it was off by 264 K (51%; +264 K), or 135 K (26%; +84 K) with graphite, against 66 K. Those figures count as 650 °C the 2 that didn't grow below that, and the 7 that didn't decompose (1 with graphite)."], "members": [{"member": "CoSi(100)", "note": "No temperature can be given in r²SCAN+rVV10 and RPBE. Any metal from the precursor by itself grows at this compound face's rates, though it would soon cover the face, so such growth may be false. As the precursor lands, a ligand already lets go of much of its hold on the metal, so its binding includes that, and its first barriers aren't those of the whole molecule. Whether a search finds such a form is partly chance, and can make similar precursors' binding differ by over 2 eV. The precursor's carbon has no sink in the model's main runs, so any that stays shuts the face, and limits the growth by assumption. A lack of deposition by the precursor alone, or a window's upper end, is therefore no sign that it's stable. In the other limit, if its carbon can also become graphite with no barrier, which may be too easy, the precursor alone first goes on depositing at 100 °C in rev-vdW-DF2. Only bare C atoms and chains become graphite, so any other fragments can jam the face, and delay that by over 100 K. Each functional takes free Co(iPr-amd)2 at its own lowest spin, with 1 unpaired electron in rev-vdW-DF2, but 3 in r²SCAN+rVV10 and 3 in RPBE. On the face they all began from rev-vdW-DF2's spin, so one that favours another may bind it too weakly, by up to several tenths of an eV.", "rev-vdW-DF2": 373.0}, {"member": "CoSi₂(110)", "note": "No temperature can be given in rev-vdW-DF2, r²SCAN+rVV10, optB88-vdW and RPBE. As the precursor lands, a ligand already lets go of much of its hold on the metal, so its binding includes that, and its first barriers aren't those of the whole molecule. Whether a search finds such a form is partly chance, and can make similar precursors' binding differ by over 2 eV. The precursor's carbon has no sink in the model's main runs, so any that stays shuts the face, and limits the growth by assumption. A lack of deposition by the precursor alone, or a window's upper end, is therefore no sign that it's stable. In the other limit, if its carbon can also become graphite with no barrier, which may be too easy, the precursor alone first goes on depositing at 375 °C in rev-vdW-DF2. Only bare C atoms and chains become graphite, so any other fragments can jam the face, and delay that by over 100 K. Each functional takes free Co(iPr-amd)2 at its own lowest spin, with 1 unpaired electron in rev-vdW-DF2, but 3 in r²SCAN+rVV10 and 3 in RPBE. On the face they all began from rev-vdW-DF2's spin, so one that favours another may bind it too weakly, by up to several tenths of an eV."}, {"member": "CoSi₂(111)", "note": "No temperature can be given in RPBE. Any metal from the precursor by itself grows at this compound face's rates, though it would soon cover the face, so such growth may be false. As the precursor lands, a ligand already lets go of much of its hold on the metal, so its binding includes that, and its first barriers aren't those of the whole molecule. Whether a search finds such a form is partly chance, and can make similar precursors' binding differ by over 2 eV. The precursor's carbon has no sink in the model's main runs, so any that stays shuts the face, and limits the growth by assumption. A lack of deposition by the precursor alone, or a window's upper end, is therefore no sign that it's stable. In the other limit, if its carbon can also become graphite with no barrier, which may be too easy, the precursor alone first goes on depositing at 250 °C in rev-vdW-DF2. Only bare C atoms and chains become graphite, so any other fragments can jam the face, and delay that by over 100 K. Each functional takes free Co(iPr-amd)2 at its own lowest spin, with 1 unpaired electron in rev-vdW-DF2, but 3 in r²SCAN+rVV10 and 3 in RPBE. On the face they all began from rev-vdW-DF2's spin, so one that favours another may bind it too weakly, by up to several tenths of an eV. Near or below the simulated amounts of N*, DFT's layers rebuild the face or react, so their saturation is unsure, and a real face may go on reacting.", "rev-vdW-DF2": 523.0, "optB88-vdW": 548.0}]}, {"quantity": "the lowest temperature at which one dose of the precursor by itself leaves a C atom a nm² in broken ligands, in K", "methods_and_checks": ["Our own mean-field simulations of thermal ALD on one face of the film, every 25 °C from 50 to 650 °C, with rate constants from plane-wave DFT: rev-vdW-DF2's structures and vibrations, and each functional's single points. Doses are 10 Pa of the precursor for 2 s and 100 Pa of each co-reactant for 10 s. optB88-vdW is close kin to rev-vdW-DF2, and RPBE has no dispersion, which can give a molecule a false barrier to landing. The model has only the film's own surface and buries free carbon only where a quantity says so, so it can miss the decomposition that ends a real window. It assumes that by-products never return, so that an uphill cycle can run, that a dose of Si or B limits itself, and that just one layer of a compound film can react in a cycle, and mixes freely. It also assumes that H and a co-reactant's own species don't crowd the precursor's, though in DFT's layers they do. Many windows rest on that, so a note gives rev-vdW-DF2's value with shared crowding where it differs. Each cycle has its own list of steps, whose choice can change a carbon-bearing precursor's growth hundreds of times, and decide whether there is any. A full layer can jam, since a step's products need their whole size in it, which can give a false lack of growth. Growth can be very sensitive to those sizes: making one residue 7% smaller cut one cycle's a hundredfold, and giving fragments that differ only in H their own sizes, in place of one, moved some onsets by over 200 K, in several functionals alike. Growth counts as the film's where it's near its composition, the precursor doesn't go on depositing with its residues, and no one foreign solid stays favoured, with over one atom a nm² of its foreign elements on the face, through all the doses (in unlimited growth, the precursor's) of the last cycle, or of most of the last ones where they swing. One usually is after some dose, so a real film may be impure. Growth doesn't count as self-limited where a longer dose of the precursor, or of a co-reactant with Al or Zn, was found to raise the deposit steeply, to several layers. All four functionals put every checked deposition from a halide, a carbonyl or RuO4 too far uphill, by about half of its enthalpy's mean size, so a lack of growth, or etching, may be false even where they agree. This model missed our pass mark against published processes (70% of each outcome right, and temperatures within 50 K, better than guessing their median and 75% in order). So did an earlier version, whose cases guided its changes. It ran at its own doses, on flat faces, and is fitted to no case, but wasn't built blind to any. Growth counted, self-limited or not, at any temperature that the paper tried, unless one foreign solid stayed favoured. The figures are rev-vdW-DF2's. Its new cases are too few for a pass. Of 6 processes that grew the metal, it grew it in 3, but all of those are just old cases with one more dose. In 6 that grew an oxide or a nitride, it grew no metal, but nothing else either. For 7 precursors, its temperatures of decomposition were a mean 219 K from the published ones (42% of the absolute temperature; +162 K with its sign), or 120 K (23%; +40 K) if their carbon can become graphite, against 85 K for guessing their median. Many of the published ones are only upper bounds, and one is disputed. On the old cases, which are no test of the changes, it grew the metal in 19 of the 24 that did (RPBE in 4, and rev-vdW-DF2 in 2 if every adsorbate crowds every other), and wrongly in 3 of the 11 that didn't. It was off by 78 K (16%; +58 K) in 18 lowest reported temperatures of growth, against 47 K for guessing, and by 267 K (50%; +255 K) in 8 of decomposition, or 126 K (24%; +37 K) with graphite, against 86 K. Temperatures outside 50 to 650 °C count as those ends, and without graphite 9 of the 15 precursors didn't decompose below 650 °C. Most of the processes that grew the metal burn the ligands of Ru, Rh or Ir, and none confirms the model's growth from a chloride, or of a silicide or an aluminide. The model also missed our pass mark on published processes for Co, Cu, Ni, Pt, W and four nitrides, with no silicide or aluminide among them. They were listed beforehand, but the model was then changed after runs on closely related cycles, and a few weren't calculated. In rev-vdW-DF2 it grew the metal in 13 of 15 that did (7 if every adsorbate crowds every other, and 4 in RPBE), though two of those were only a Cu precursor's own decomposition. The count stayed at 13 until more of nitrogen's steps were added, which made it 14, but that came after these results had been seen, so the gain is no test. It grew the metal in just 2 of 12 more that had been set aside as poorer tests. It grew a conducting nitride in 2 of 10 that did, and only from 450 °C. Of 28 that gave an oxide, another nitride or nothing, it wrongly grew the conductor in 11 (4 with that crowding), and nothing in 14. With O₂ or O₃ as the only co-reactant, all 12 processes of Co, Cu, Ni and W really gave oxides, but it gave the metal in 7. It was off by a mean 122 K (23% of the absolute temperature; +89 K with its sign) in 11 lowest reported temperatures of growth, most of all on the nitrides, against 79 K for guessing their median. In 11 temperatures of decomposition, many only bounds and none on Cu or Ni, it was off by 264 K (51%; +264 K), or 135 K (26%; +84 K) with graphite, against 66 K. Those figures count as 650 °C the 2 that didn't grow below that, and the 7 that didn't decompose (1 with graphite)."], "members": [{"member": "CoSi(100)", "note": "None up to 923 K in RPBE. Perhaps lower in rev-vdW-DF2, r²SCAN+rVV10 and optB88-vdW. Any metal from the precursor by itself grows at this compound face's rates, though it would soon cover the face, so such growth may be false. As the precursor lands, a ligand already lets go of much of its hold on the metal, so its binding includes that, and its first barriers aren't those of the whole molecule. Whether a search finds such a form is partly chance, and can make similar precursors' binding differ by over 2 eV. The precursor's carbon has no sink in the model's main runs, so any that stays shuts the face, and limits the growth by assumption. A lack of deposition by the precursor alone, or a window's upper end, is therefore no sign that it's stable. In the other limit, if its carbon can also become graphite with no barrier, which may be too easy, the precursor alone first goes on depositing at 100 °C in rev-vdW-DF2. Only bare C atoms and chains become graphite, so any other fragments can jam the face, and delay that by over 100 K. Each functional takes free Co(iPr-amd)2 at its own lowest spin, with 1 unpaired electron in rev-vdW-DF2, but 3 in r²SCAN+rVV10 and 3 in RPBE. On the face they all began from rev-vdW-DF2's spin, so one that favours another may bind it too weakly, by up to several tenths of an eV.", "rev-vdW-DF2": 323.0, "r²SCAN+rVV10": 323.0, "optB88-vdW": 323.0}, {"member": "CoSi₂(110)", "note": "None up to 923 K in RPBE. Perhaps lower in rev-vdW-DF2, r²SCAN+rVV10 and optB88-vdW. As the precursor lands, a ligand already lets go of much of its hold on the metal, so its binding includes that, and its first barriers aren't those of the whole molecule. Whether a search finds such a form is partly chance, and can make similar precursors' binding differ by over 2 eV. The precursor's carbon has no sink in the model's main runs, so any that stays shuts the face, and limits the growth by assumption. A lack of deposition by the precursor alone, or a window's upper end, is therefore no sign that it's stable. In the other limit, if its carbon can also become graphite with no barrier, which may be too easy, the precursor alone first goes on depositing at 375 °C in rev-vdW-DF2. Only bare C atoms and chains become graphite, so any other fragments can jam the face, and delay that by over 100 K. Each functional takes free Co(iPr-amd)2 at its own lowest spin, with 1 unpaired electron in rev-vdW-DF2, but 3 in r²SCAN+rVV10 and 3 in RPBE. On the face they all began from rev-vdW-DF2's spin, so one that favours another may bind it too weakly, by up to several tenths of an eV.", "rev-vdW-DF2": 323.0, "r²SCAN+rVV10": 323.0, "optB88-vdW": 323.0}, {"member": "CoSi₂(111)", "note": "None up to 923 K in RPBE. Perhaps lower in rev-vdW-DF2, r²SCAN+rVV10 and optB88-vdW. Any metal from the precursor by itself grows at this compound face's rates, though it would soon cover the face, so such growth may be false. As the precursor lands, a ligand already lets go of much of its hold on the metal, so its binding includes that, and its first barriers aren't those of the whole molecule. Whether a search finds such a form is partly chance, and can make similar precursors' binding differ by over 2 eV. The precursor's carbon has no sink in the model's main runs, so any that stays shuts the face, and limits the growth by assumption. A lack of deposition by the precursor alone, or a window's upper end, is therefore no sign that it's stable. In the other limit, if its carbon can also become graphite with no barrier, which may be too easy, the precursor alone first goes on depositing at 250 °C in rev-vdW-DF2. Only bare C atoms and chains become graphite, so any other fragments can jam the face, and delay that by over 100 K. Each functional takes free Co(iPr-amd)2 at its own lowest spin, with 1 unpaired electron in rev-vdW-DF2, but 3 in r²SCAN+rVV10 and 3 in RPBE. On the face they all began from rev-vdW-DF2's spin, so one that favours another may bind it too weakly, by up to several tenths of an eV. Near or below the simulated amounts of N*, DFT's layers rebuild the face or react, so their saturation is unsure, and a real face may go on reacting.", "rev-vdW-DF2": 323.0, "r²SCAN+rVV10": 323.0, "optB88-vdW": 323.0}], "agreement": {"margin": 25.0, "all methods": {"on_each_member's_sign": {"agree": 3, "disagree": 0}, "on_each_pair's_order": {"agree": 0, "disagree": 0, "too_close_to_tell": 3}}, "r²SCAN+rVV10 against rev-vdW-DF2": {"on_each_member's_sign": {"agree": 3, "disagree": 0}, "on_each_pair's_order": {"agree": 0, "disagree": 0, "too_close_to_tell": 3}, "mean_difference": 0.0, "mean_absolute_difference_as_percent_of_the_mean_size": 0.0, "mean_absolute_difference_in_changes_between_members_as_percent_of_their_mean_size": null}, "optB88-vdW against rev-vdW-DF2": {"on_each_member's_sign": {"agree": 3, "disagree": 0}, "on_each_pair's_order": {"agree": 0, "disagree": 0, "too_close_to_tell": 3}, "mean_difference": 0.0, "mean_absolute_difference_as_percent_of_the_mean_size": 0.0, "mean_absolute_difference_in_changes_between_members_as_percent_of_their_mean_size": null}}}, {"quantity": "the lowest temperature at which the precursor by itself goes on depositing if its carbon can also become graphite with no barrier, in K", "methods_and_checks": ["Our own mean-field simulations of thermal ALD on one face of the film, every 25 °C from 50 to 650 °C, with rate constants from plane-wave DFT: rev-vdW-DF2's structures and vibrations, and each functional's single points. Doses are 10 Pa of the precursor for 2 s and 100 Pa of each co-reactant for 10 s. optB88-vdW is close kin to rev-vdW-DF2, and RPBE has no dispersion, which can give a molecule a false barrier to landing. The model has only the film's own surface and buries free carbon only where a quantity says so, so it can miss the decomposition that ends a real window. It assumes that by-products never return, so that an uphill cycle can run, that a dose of Si or B limits itself, and that just one layer of a compound film can react in a cycle, and mixes freely. It also assumes that H and a co-reactant's own species don't crowd the precursor's, though in DFT's layers they do. Many windows rest on that, so a note gives rev-vdW-DF2's value with shared crowding where it differs. Each cycle has its own list of steps, whose choice can change a carbon-bearing precursor's growth hundreds of times, and decide whether there is any. A full layer can jam, since a step's products need their whole size in it, which can give a false lack of growth. Growth can be very sensitive to those sizes: making one residue 7% smaller cut one cycle's a hundredfold, and giving fragments that differ only in H their own sizes, in place of one, moved some onsets by over 200 K, in several functionals alike. Growth counts as the film's where it's near its composition, the precursor doesn't go on depositing with its residues, and no one foreign solid stays favoured, with over one atom a nm² of its foreign elements on the face, through all the doses (in unlimited growth, the precursor's) of the last cycle, or of most of the last ones where they swing. One usually is after some dose, so a real film may be impure. Growth doesn't count as self-limited where a longer dose of the precursor, or of a co-reactant with Al or Zn, was found to raise the deposit steeply, to several layers. All four functionals put every checked deposition from a halide, a carbonyl or RuO4 too far uphill, by about half of its enthalpy's mean size, so a lack of growth, or etching, may be false even where they agree. This model missed our pass mark against published processes (70% of each outcome right, and temperatures within 50 K, better than guessing their median and 75% in order). So did an earlier version, whose cases guided its changes. It ran at its own doses, on flat faces, and is fitted to no case, but wasn't built blind to any. Growth counted, self-limited or not, at any temperature that the paper tried, unless one foreign solid stayed favoured. The figures are rev-vdW-DF2's. Its new cases are too few for a pass. Of 6 processes that grew the metal, it grew it in 3, but all of those are just old cases with one more dose. In 6 that grew an oxide or a nitride, it grew no metal, but nothing else either. For 7 precursors, its temperatures of decomposition were a mean 219 K from the published ones (42% of the absolute temperature; +162 K with its sign), or 120 K (23%; +40 K) if their carbon can become graphite, against 85 K for guessing their median. Many of the published ones are only upper bounds, and one is disputed. On the old cases, which are no test of the changes, it grew the metal in 19 of the 24 that did (RPBE in 4, and rev-vdW-DF2 in 2 if every adsorbate crowds every other), and wrongly in 3 of the 11 that didn't. It was off by 78 K (16%; +58 K) in 18 lowest reported temperatures of growth, against 47 K for guessing, and by 267 K (50%; +255 K) in 8 of decomposition, or 126 K (24%; +37 K) with graphite, against 86 K. Temperatures outside 50 to 650 °C count as those ends, and without graphite 9 of the 15 precursors didn't decompose below 650 °C. Most of the processes that grew the metal burn the ligands of Ru, Rh or Ir, and none confirms the model's growth from a chloride, or of a silicide or an aluminide. The model also missed our pass mark on published processes for Co, Cu, Ni, Pt, W and four nitrides, with no silicide or aluminide among them. They were listed beforehand, but the model was then changed after runs on closely related cycles, and a few weren't calculated. In rev-vdW-DF2 it grew the metal in 13 of 15 that did (7 if every adsorbate crowds every other, and 4 in RPBE), though two of those were only a Cu precursor's own decomposition. The count stayed at 13 until more of nitrogen's steps were added, which made it 14, but that came after these results had been seen, so the gain is no test. It grew the metal in just 2 of 12 more that had been set aside as poorer tests. It grew a conducting nitride in 2 of 10 that did, and only from 450 °C. Of 28 that gave an oxide, another nitride or nothing, it wrongly grew the conductor in 11 (4 with that crowding), and nothing in 14. With O₂ or O₃ as the only co-reactant, all 12 processes of Co, Cu, Ni and W really gave oxides, but it gave the metal in 7. It was off by a mean 122 K (23% of the absolute temperature; +89 K with its sign) in 11 lowest reported temperatures of growth, most of all on the nitrides, against 79 K for guessing their median. In 11 temperatures of decomposition, many only bounds and none on Cu or Ni, it was off by 264 K (51%; +264 K), or 135 K (26%; +84 K) with graphite, against 66 K. Those figures count as 650 °C the 2 that didn't grow below that, and the 7 that didn't decompose (1 with graphite)."], "members": [{"member": "CoSi(100)", "note": "No temperature can be given in RPBE. Any metal from the precursor by itself grows at this compound face's rates, though it would soon cover the face, so such growth may be false. As the precursor lands, a ligand already lets go of much of its hold on the metal, so its binding includes that, and its first barriers aren't those of the whole molecule. Whether a search finds such a form is partly chance, and can make similar precursors' binding differ by over 2 eV. The precursor's carbon has no sink in the model's main runs, so any that stays shuts the face, and limits the growth by assumption. A lack of deposition by the precursor alone, or a window's upper end, is therefore no sign that it's stable. In the other limit, if its carbon can also become graphite with no barrier, which may be too easy, the precursor alone first goes on depositing at 100 °C in rev-vdW-DF2. Only bare C atoms and chains become graphite, so any other fragments can jam the face, and delay that by over 100 K. Each functional takes free Co(iPr-amd)2 at its own lowest spin, with 1 unpaired electron in rev-vdW-DF2, but 3 in r²SCAN+rVV10 and 3 in RPBE. On the face they all began from rev-vdW-DF2's spin, so one that favours another may bind it too weakly, by up to several tenths of an eV.", "rev-vdW-DF2": 373.0}, {"member": "CoSi₂(110)", "note": "No temperature can be given in RPBE. With shared crowding, none. As the precursor lands, a ligand already lets go of much of its hold on the metal, so its binding includes that, and its first barriers aren't those of the whole molecule. Whether a search finds such a form is partly chance, and can make similar precursors' binding differ by over 2 eV. The precursor's carbon has no sink in the model's main runs, so any that stays shuts the face, and limits the growth by assumption. A lack of deposition by the precursor alone, or a window's upper end, is therefore no sign that it's stable. In the other limit, if its carbon can also become graphite with no barrier, which may be too easy, the precursor alone first goes on depositing at 375 °C in rev-vdW-DF2. Only bare C atoms and chains become graphite, so any other fragments can jam the face, and delay that by over 100 K. Each functional takes free Co(iPr-amd)2 at its own lowest spin, with 1 unpaired electron in rev-vdW-DF2, but 3 in r²SCAN+rVV10 and 3 in RPBE. On the face they all began from rev-vdW-DF2's spin, so one that favours another may bind it too weakly, by up to several tenths of an eV.", "rev-vdW-DF2": 648.0, "r²SCAN+rVV10": 698.0}, {"member": "CoSi₂(111)", "note": "No temperature can be given in RPBE. Any metal from the precursor by itself grows at this compound face's rates, though it would soon cover the face, so such growth may be false. As the precursor lands, a ligand already lets go of much of its hold on the metal, so its binding includes that, and its first barriers aren't those of the whole molecule. Whether a search finds such a form is partly chance, and can make similar precursors' binding differ by over 2 eV. The precursor's carbon has no sink in the model's main runs, so any that stays shuts the face, and limits the growth by assumption. A lack of deposition by the precursor alone, or a window's upper end, is therefore no sign that it's stable. In the other limit, if its carbon can also become graphite with no barrier, which may be too easy, the precursor alone first goes on depositing at 250 °C in rev-vdW-DF2. Only bare C atoms and chains become graphite, so any other fragments can jam the face, and delay that by over 100 K. Each functional takes free Co(iPr-amd)2 at its own lowest spin, with 1 unpaired electron in rev-vdW-DF2, but 3 in r²SCAN+rVV10 and 3 in RPBE. On the face they all began from rev-vdW-DF2's spin, so one that favours another may bind it too weakly, by up to several tenths of an eV. Near or below the simulated amounts of N*, DFT's layers rebuild the face or react, so their saturation is unsure, and a real face may go on reacting.", "rev-vdW-DF2": 523.0, "optB88-vdW": 548.0}]}, {"quantity": "the width of the film's window of self-limited growth up to 400 °C, in K (25 for each temperature in it)", "methods_and_checks": ["Our own mean-field simulations of thermal ALD on one face of the film, every 25 °C from 50 to 650 °C, with rate constants from plane-wave DFT: rev-vdW-DF2's structures and vibrations, and each functional's single points. Doses are 10 Pa of the precursor for 2 s and 100 Pa of each co-reactant for 10 s. optB88-vdW is close kin to rev-vdW-DF2, and RPBE has no dispersion, which can give a molecule a false barrier to landing. The model has only the film's own surface and buries free carbon only where a quantity says so, so it can miss the decomposition that ends a real window. It assumes that by-products never return, so that an uphill cycle can run, that a dose of Si or B limits itself, and that just one layer of a compound film can react in a cycle, and mixes freely. It also assumes that H and a co-reactant's own species don't crowd the precursor's, though in DFT's layers they do. Many windows rest on that, so a note gives rev-vdW-DF2's value with shared crowding where it differs. Each cycle has its own list of steps, whose choice can change a carbon-bearing precursor's growth hundreds of times, and decide whether there is any. A full layer can jam, since a step's products need their whole size in it, which can give a false lack of growth. Growth can be very sensitive to those sizes: making one residue 7% smaller cut one cycle's a hundredfold, and giving fragments that differ only in H their own sizes, in place of one, moved some onsets by over 200 K, in several functionals alike. Growth counts as the film's where it's near its composition, the precursor doesn't go on depositing with its residues, and no one foreign solid stays favoured, with over one atom a nm² of its foreign elements on the face, through all the doses (in unlimited growth, the precursor's) of the last cycle, or of most of the last ones where they swing. One usually is after some dose, so a real film may be impure. Growth doesn't count as self-limited where a longer dose of the precursor, or of a co-reactant with Al or Zn, was found to raise the deposit steeply, to several layers. All four functionals put every checked deposition from a halide, a carbonyl or RuO4 too far uphill, by about half of its enthalpy's mean size, so a lack of growth, or etching, may be false even where they agree. This model missed our pass mark against published processes (70% of each outcome right, and temperatures within 50 K, better than guessing their median and 75% in order). So did an earlier version, whose cases guided its changes. It ran at its own doses, on flat faces, and is fitted to no case, but wasn't built blind to any. Growth counted, self-limited or not, at any temperature that the paper tried, unless one foreign solid stayed favoured. The figures are rev-vdW-DF2's. Its new cases are too few for a pass. Of 6 processes that grew the metal, it grew it in 3, but all of those are just old cases with one more dose. In 6 that grew an oxide or a nitride, it grew no metal, but nothing else either. For 7 precursors, its temperatures of decomposition were a mean 219 K from the published ones (42% of the absolute temperature; +162 K with its sign), or 120 K (23%; +40 K) if their carbon can become graphite, against 85 K for guessing their median. Many of the published ones are only upper bounds, and one is disputed. On the old cases, which are no test of the changes, it grew the metal in 19 of the 24 that did (RPBE in 4, and rev-vdW-DF2 in 2 if every adsorbate crowds every other), and wrongly in 3 of the 11 that didn't. It was off by 78 K (16%; +58 K) in 18 lowest reported temperatures of growth, against 47 K for guessing, and by 267 K (50%; +255 K) in 8 of decomposition, or 126 K (24%; +37 K) with graphite, against 86 K. Temperatures outside 50 to 650 °C count as those ends, and without graphite 9 of the 15 precursors didn't decompose below 650 °C. Most of the processes that grew the metal burn the ligands of Ru, Rh or Ir, and none confirms the model's growth from a chloride, or of a silicide or an aluminide. The model also missed our pass mark on published processes for Co, Cu, Ni, Pt, W and four nitrides, with no silicide or aluminide among them. They were listed beforehand, but the model was then changed after runs on closely related cycles, and a few weren't calculated. In rev-vdW-DF2 it grew the metal in 13 of 15 that did (7 if every adsorbate crowds every other, and 4 in RPBE), though two of those were only a Cu precursor's own decomposition. The count stayed at 13 until more of nitrogen's steps were added, which made it 14, but that came after these results had been seen, so the gain is no test. It grew the metal in just 2 of 12 more that had been set aside as poorer tests. It grew a conducting nitride in 2 of 10 that did, and only from 450 °C. Of 28 that gave an oxide, another nitride or nothing, it wrongly grew the conductor in 11 (4 with that crowding), and nothing in 14. With O₂ or O₃ as the only co-reactant, all 12 processes of Co, Cu, Ni and W really gave oxides, but it gave the metal in 7. It was off by a mean 122 K (23% of the absolute temperature; +89 K with its sign) in 11 lowest reported temperatures of growth, most of all on the nitrides, against 79 K for guessing their median. In 11 temperatures of decomposition, many only bounds and none on Cu or Ni, it was off by 264 K (51%; +264 K), or 135 K (26%; +84 K) with graphite, against 66 K. Those figures count as 650 °C the 2 that didn't grow below that, and the 7 that didn't decompose (1 with graphite)."], "members": [{"member": "CoSi(100)", "note": "Any metal from the precursor by itself grows at this compound face's rates, though it would soon cover the face, so such growth may be false. As the precursor lands, a ligand already lets go of much of its hold on the metal, so its binding includes that, and its first barriers aren't those of the whole molecule. Whether a search finds such a form is partly chance, and can make similar precursors' binding differ by over 2 eV. The precursor's carbon has no sink in the model's main runs, so any that stays shuts the face, and limits the growth by assumption. A lack of deposition by the precursor alone, or a window's upper end, is therefore no sign that it's stable. In the other limit, if its carbon can also become graphite with no barrier, which may be too easy, the precursor alone first goes on depositing at 100 °C in rev-vdW-DF2. Only bare C atoms and chains become graphite, so any other fragments can jam the face, and delay that by over 100 K. Each functional takes free Co(iPr-amd)2 at its own lowest spin, with 1 unpaired electron in rev-vdW-DF2, but 3 in r²SCAN+rVV10 and 3 in RPBE. On the face they all began from rev-vdW-DF2's spin, so one that favours another may bind it too weakly, by up to several tenths of an eV.", "rev-vdW-DF2": 0.0, "r²SCAN+rVV10": 0.0, "optB88-vdW": 0.0, "RPBE": 0.0}, {"member": "CoSi₂(110)", "note": "As the precursor lands, a ligand already lets go of much of its hold on the metal, so its binding includes that, and its first barriers aren't those of the whole molecule. Whether a search finds such a form is partly chance, and can make similar precursors' binding differ by over 2 eV. The precursor's carbon has no sink in the model's main runs, so any that stays shuts the face, and limits the growth by assumption. A lack of deposition by the precursor alone, or a window's upper end, is therefore no sign that it's stable. In the other limit, if its carbon can also become graphite with no barrier, which may be too easy, the precursor alone first goes on depositing at 375 °C in rev-vdW-DF2. Only bare C atoms and chains become graphite, so any other fragments can jam the face, and delay that by over 100 K. Each functional takes free Co(iPr-amd)2 at its own lowest spin, with 1 unpaired electron in rev-vdW-DF2, but 3 in r²SCAN+rVV10 and 3 in RPBE. On the face they all began from rev-vdW-DF2's spin, so one that favours another may bind it too weakly, by up to several tenths of an eV.", "rev-vdW-DF2": 0.0, "r²SCAN+rVV10": 0.0, "optB88-vdW": 0.0, "RPBE": 0.0}, {"member": "CoSi₂(111)", "note": "Any metal from the precursor by itself grows at this compound face's rates, though it would soon cover the face, so such growth may be false. As the precursor lands, a ligand already lets go of much of its hold on the metal, so its binding includes that, and its first barriers aren't those of the whole molecule. Whether a search finds such a form is partly chance, and can make similar precursors' binding differ by over 2 eV. The precursor's carbon has no sink in the model's main runs, so any that stays shuts the face, and limits the growth by assumption. A lack of deposition by the precursor alone, or a window's upper end, is therefore no sign that it's stable. In the other limit, if its carbon can also become graphite with no barrier, which may be too easy, the precursor alone first goes on depositing at 250 °C in rev-vdW-DF2. Only bare C atoms and chains become graphite, so any other fragments can jam the face, and delay that by over 100 K. Each functional takes free Co(iPr-amd)2 at its own lowest spin, with 1 unpaired electron in rev-vdW-DF2, but 3 in r²SCAN+rVV10 and 3 in RPBE. On the face they all began from rev-vdW-DF2's spin, so one that favours another may bind it too weakly, by up to several tenths of an eV. Growth counts as self-limited at 325 to 400 °C in rev-vdW-DF2; 425 to 475 °C in r²SCAN+rVV10; 325 to 425 °C in optB88-vdW, though it's unlimited at a lower temperature. Only thresholds tell the two apart, so it may still rise in step with the dose. Near or below the simulated amounts of N*, DFT's layers rebuild the face or react, so their saturation is unsure, and a real face may go on reacting.", "rev-vdW-DF2": 0.0, "r²SCAN+rVV10": 0.0, "optB88-vdW": 0.0, "RPBE": 0.0}], "agreement": {"margin": 25.0, "all methods but RPBE": {"on_each_member's_sign": {"agree": 0, "disagree": 0, "too_close_to_tell": 3}, "on_each_pair's_order": {"agree": 0, "disagree": 0, "too_close_to_tell": 3}}, "all methods": {"on_each_member's_sign": {"agree": 0, "disagree": 0, "too_close_to_tell": 3}, "on_each_pair's_order": {"agree": 0, "disagree": 0, "too_close_to_tell": 3}}, "r²SCAN+rVV10 against rev-vdW-DF2": {"on_each_member's_sign": {"agree": 0, "disagree": 0, "too_close_to_tell": 3}, "on_each_pair's_order": {"agree": 0, "disagree": 0, "too_close_to_tell": 3}, "mean_difference": 0.0, "mean_absolute_difference_as_percent_of_the_mean_size": null, "mean_absolute_difference_in_changes_between_members_as_percent_of_their_mean_size": null}, "optB88-vdW against rev-vdW-DF2": {"on_each_member's_sign": {"agree": 0, "disagree": 0, "too_close_to_tell": 3}, "on_each_pair's_order": {"agree": 0, "disagree": 0, "too_close_to_tell": 3}, "mean_difference": 0.0, "mean_absolute_difference_as_percent_of_the_mean_size": null, "mean_absolute_difference_in_changes_between_members_as_percent_of_their_mean_size": null}, "RPBE against rev-vdW-DF2": {"on_each_member's_sign": {"agree": 0, "disagree": 0, "too_close_to_tell": 3}, "on_each_pair's_order": {"agree": 0, "disagree": 0, "too_close_to_tell": 3}, "mean_difference": 0.0, "mean_absolute_difference_as_percent_of_the_mean_size": null, "mean_absolute_difference_in_changes_between_members_as_percent_of_their_mean_size": null}}}]}